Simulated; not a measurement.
{"series": "Solutes and the host's own atoms diffusing along the Σ5 (001) twist boundary of Ir (fcc)", "what_changes": "the moving element", "about": "These values are gathered from the members' own records, and the series may have further members that aren't given here. A pair of members is compared in the methods that have both. The methods disagree on it if two put it in opposite orders, each by more than any stated margin, and it's otherwise too close to tell if one is within that margin. Signs are counted likewise. A percentage is null where the mean size is within the margin. Agreement between methods doesn't show that they're right.", "quantities": [{"quantity": "activation energy in the easiest direction, in eV", "methods_and_checks": [{"for": ["H", "B", "C", "N", "O", "F", "Mg", "Al", "Si", "P", "S", "Cl", "Ti", "Cu", "Zn", "Mo", "Ru", "Sn", "Ta", "W", "Ir's own atoms", "Th"], "about": "r²SCAN forms and saddles in the DFT code, from a learned potential's search, with the other methods as single points on those structures, scaled to their own lattices. They're at 0 K, with one defect in a small periodic cell. Each activation energy counts from the lowest state in its own cell, so a boundary that binds the mover can have a higher one than the crystal and still carry more. H, B, C, N and O were made to travel only as interstitials. This sort missed its lab check, of activation energies in metals. Differences between guests in one metal were off by 0.41 eV, or 148% of their measured size. Differences between metals' self-diffusion were off by 0.50 eV, or 54% of their measured size. Most guests' measurements are of the triple product, which includes segregation, and were compared with the route's top over the guest in the perfect crystal. The median of three of our higher-energy boundaries stood for a polycrystal. Each was taken in its easiest direction, though a real polycrystal needs the harder ones too."}, {"for": ["Mn", "Co"], "about": "r²SCAN forms and saddles in the DFT code, from a learned potential's search, with the other methods as single points on those structures, scaled to their own lattices. They're at 0 K, with one defect in a small periodic cell. Each activation energy counts from the lowest state in its own cell, so a boundary that binds the mover can have a higher one than the crystal and still carry more. H, B, C, N and O were made to travel only as interstitials. This sort missed its lab check, of activation energies in metals. Differences between guests in one metal were off by 0.41 eV, or 148% of their measured size. Differences between metals' self-diffusion were off by 0.50 eV, or 54% of their measured size. Most guests' measurements are of the triple product, which includes segregation, and were compared with the route's top over the guest in the perfect crystal. The median of three of our higher-energy boundaries stood for a polycrystal. Each was taken in its easiest direction, though a real polycrystal needs the harder ones too."}], "members": [{"member": "H", "r²SCAN": 0.48, "PBEsol": 0.41, "RPBE": 0.4}, {"member": "B", "note": "For B as an interstitial, at the boundary: in this narrow cell it can travel through its periodic image, by a closed row of displaced atoms or by leaving a part of itself behind, which is no lone defect's route. Such forms, and the hops whose proposed paths do so, were set aside. ", "r²SCAN": 1.81, "PBEsol": 1.85, "RPBE": 1.65}, {"member": "C", "r²SCAN": 1.23, "PBEsol": 1.25, "RPBE": 1.12}, {"member": "N", "r²SCAN": 1.78, "PBEsol": 1.76, "RPBE": 1.58}, {"member": "O", "r²SCAN": 1.7, "PBEsol": 1.63, "RPBE": 1.56}, {"member": "F", "note": "For F as an interstitial, at the boundary: in this narrow cell it can travel through its periodic image, by a closed row of displaced atoms or by leaving a part of itself behind, which is no lone defect's route. Such forms, and the hops whose proposed paths do so, were set aside, though one such form lies 0.23 eV lower in r²SCAN, at the relaxations' settings. ", "r²SCAN": 2.22, "PBEsol": 2.31, "RPBE": 1.97}, {"member": "Mg", "r²SCAN": 2.89, "PBEsol": 2.99, "RPBE": 2.69}, {"member": "Al", "r²SCAN": 2.36, "PBEsol": 2.47, "RPBE": 2.16}, {"member": "Si", "r²SCAN": 2.15, "PBEsol": 2.3, "RPBE": 1.96}, {"member": "P", "r²SCAN": 2.02, "PBEsol": 2.11, "RPBE": 1.8}, {"member": "S", "r²SCAN": 2.2, "PBEsol": 2.49, "RPBE": 2.04}, {"member": "Cl", "r²SCAN": 2.49, "PBEsol": 2.36, "RPBE": 2.25}, {"member": "Ti", "r²SCAN": 2.76, "PBEsol": 2.85, "RPBE": 2.53}, {"member": "Mn", "r²SCAN": 2.52, "PBEsol": 2.57, "RPBE": 2.23}, {"member": "Co", "r²SCAN": 2.45, "PBEsol": 2.58, "RPBE": 2.25}, {"member": "Cu", "r²SCAN": 2.41, "PBEsol": 2.52, "RPBE": 2.2}, {"member": "Zn", "r²SCAN": 2.44, "PBEsol": 2.52, "RPBE": 2.28}, {"member": "Mo", "r²SCAN": 2.88, "PBEsol": 3.1, "RPBE": 2.72}, {"member": "Ru", "r²SCAN": 2.74, "PBEsol": 2.98, "RPBE": 2.55}, {"member": "Sn", "r²SCAN": 2.49, "PBEsol": 2.63, "RPBE": 2.31}, {"member": "Ta", "r²SCAN": 2.77, "PBEsol": 2.86, "RPBE": 2.53}, {"member": "W", "r²SCAN": 3.06, "PBEsol": 3.24, "RPBE": 2.87}, {"member": "Ir's own atoms", "r²SCAN": 2.27, "PBEsol": 2.4, "RPBE": 2.07}, {"member": "Th", "r²SCAN": 4.48, "PBEsol": 4.65, "RPBE": 4.09}], "agreement": {"margin": 0.05, "PBEsol against r²SCAN": {"on_each_member's_sign": {"agree": 24, "disagree": 0}, "on_each_pair's_order": {"agree": 242, "disagree": 4, "too_close_to_tell": 30}, "mean_difference": 0.0929, "mean_absolute_difference_as_percent_of_the_mean_size": 5.0, "mean_absolute_difference_in_changes_between_members_as_percent_of_their_mean_size": 14.7}, "RPBE against r²SCAN": {"on_each_member's_sign": {"agree": 24, "disagree": 0}, "on_each_pair's_order": {"agree": 250, "disagree": 0, "too_close_to_tell": 26}, "mean_difference": -0.2, "mean_absolute_difference_as_percent_of_the_mean_size": 8.5, "mean_absolute_difference_in_changes_between_members_as_percent_of_their_mean_size": 8.4}}}, {"quantity": "segregation energy of the lowest state, in eV (negative where it's bound)", "methods_and_checks": [{"for": ["H", "B", "C", "N", "O", "F", "Mg", "Al", "Si", "P", "S", "Cl", "Ti", "Cu", "Zn", "Mo", "Ru", "Sn", "Ta", "W", "Th"], "about": "r²SCAN forms and saddles in the DFT code, from a learned potential's search, with the other methods as single points on those structures, scaled to their own lattices. They're at 0 K, with one defect in a small periodic cell. Each activation energy counts from the lowest state in its own cell, so a boundary that binds the mover can have a higher one than the crystal and still carry more. H, B, C, N and O were made to travel only as interstitials. This sort missed its lab check, of activation energies in metals. Differences between guests in one metal were off by 0.41 eV, or 148% of their measured size. Differences between metals' self-diffusion were off by 0.50 eV, or 54% of their measured size. Most guests' measurements are of the triple product, which includes segregation, and were compared with the route's top over the guest in the perfect crystal. The median of three of our higher-energy boundaries stood for a polycrystal. Each was taken in its easiest direction, though a real polycrystal needs the harder ones too."}, {"for": ["Mn", "Co"], "about": "r²SCAN forms and saddles in the DFT code, from a learned potential's search, with the other methods as single points on those structures, scaled to their own lattices. They're at 0 K, with one defect in a small periodic cell. Each activation energy counts from the lowest state in its own cell, so a boundary that binds the mover can have a higher one than the crystal and still carry more. H, B, C, N and O were made to travel only as interstitials. This sort missed its lab check, of activation energies in metals. Differences between guests in one metal were off by 0.41 eV, or 148% of their measured size. Differences between metals' self-diffusion were off by 0.50 eV, or 54% of their measured size. Most guests' measurements are of the triple product, which includes segregation, and were compared with the route's top over the guest in the perfect crystal. The median of three of our higher-energy boundaries stood for a polycrystal. Each was taken in its easiest direction, though a real polycrystal needs the harder ones too."}], "members": [{"member": "H", "r²SCAN": -0.73, "PBEsol": -0.63, "RPBE": -0.63}, {"member": "B", "note": "For B as an interstitial, at the boundary: in this narrow cell it can travel through its periodic image, by a closed row of displaced atoms or by leaving a part of itself behind, which is no lone defect's route. Such forms, and the hops whose proposed paths do so, were set aside. ", "r²SCAN": -1.37, "PBEsol": -1.49, "RPBE": -1.25}, {"member": "C", "r²SCAN": -1.21, "PBEsol": -1.06, "RPBE": -1.03}, {"member": "N", "r²SCAN": -1.57, "PBEsol": -1.7, "RPBE": -1.48}, {"member": "O", "r²SCAN": -1.39, "PBEsol": -1.53, "RPBE": -1.32}, {"member": "F", "note": "For F as an interstitial, at the boundary: in this narrow cell it can travel through its periodic image, by a closed row of displaced atoms or by leaving a part of itself behind, which is no lone defect's route. Such forms, and the hops whose proposed paths do so, were set aside, though one such form lies 0.23 eV lower in r²SCAN, at the relaxations' settings. ", "r²SCAN": -1.6, "PBEsol": -1.49, "RPBE": -1.46}, {"member": "Mg", "r²SCAN": -0.5, "PBEsol": -0.55, "RPBE": -0.53}, {"member": "Al", "r²SCAN": -0.2, "PBEsol": -0.25, "RPBE": -0.21}, {"member": "Si", "r²SCAN": -0.76, "PBEsol": -0.77, "RPBE": -0.73}, {"member": "P", "r²SCAN": -1.62, "PBEsol": -1.51, "RPBE": -1.45}, {"member": "S", "r²SCAN": -1.74, "PBEsol": -1.63, "RPBE": -1.54}, {"member": "Cl", "r²SCAN": -2.16, "PBEsol": -1.93, "RPBE": -2.04}, {"member": "Ti", "r²SCAN": -0.18, "PBEsol": -0.18, "RPBE": -0.17}, {"member": "Mn", "r²SCAN": -0.18, "PBEsol": -0.11, "RPBE": -0.08}, {"member": "Co", "r²SCAN": -0.15, "PBEsol": -0.22, "RPBE": -0.18}, {"member": "Cu", "r²SCAN": -0.27, "PBEsol": -0.29, "RPBE": -0.25}, {"member": "Zn", "r²SCAN": -0.33, "PBEsol": -0.35, "RPBE": -0.37}, {"member": "Mo", "r²SCAN": -0.19, "PBEsol": -0.19, "RPBE": -0.17}, {"member": "Ru", "note": "For Ru in place of Ir, with one Ir vacancy, in the perfect crystal: the final single point at its highest point in any direction is magnetic, which lowers it by 0.11 eV in r²SCAN, and it wasn't relaxed in that state.", "r²SCAN": -0.05, "PBEsol": -0.04, "RPBE": -0.04}, {"member": "Sn", "r²SCAN": -0.86, "PBEsol": -0.93, "RPBE": -0.86}, {"member": "Ta", "r²SCAN": -0.24, "PBEsol": -0.24, "RPBE": -0.23}, {"member": "W", "r²SCAN": -0.2, "PBEsol": -0.21, "RPBE": -0.19}, {"member": "Th", "r²SCAN": -3.64, "PBEsol": -3.45, "RPBE": -3.25}], "agreement": {"margin": 0.05, "PBEsol against r²SCAN": {"on_each_member's_sign": {"agree": 22, "disagree": 0, "too_close_to_tell": 1}, "on_each_pair's_order": {"agree": 222, "disagree": 1, "too_close_to_tell": 30}, "mean_difference": 0.017, "mean_absolute_difference_as_percent_of_the_mean_size": 8.4, "mean_absolute_difference_in_changes_between_members_as_percent_of_their_mean_size": 12.4}, "RPBE against r²SCAN": {"on_each_member's_sign": {"agree": 22, "disagree": 0, "too_close_to_tell": 1}, "on_each_pair's_order": {"agree": 226, "disagree": 0, "too_close_to_tell": 27}, "mean_difference": 0.073, "mean_absolute_difference_as_percent_of_the_mean_size": 9.0, "mean_absolute_difference_in_changes_between_members_as_percent_of_their_mean_size": 11.3}}}, {"quantity": "activation energy in the easiest direction less the perfect crystal's, in eV", "methods_and_checks": [{"for": ["H", "B", "C", "N", "O", "F", "Mg", "Al", "Si", "P", "S", "Cl", "Ti", "Cu", "Zn", "Mo", "Ru", "Sn", "Ta", "W", "Ir's own atoms", "Th"], "about": "r²SCAN forms and saddles in the DFT code, from a learned potential's search, with the other methods as single points on those structures, scaled to their own lattices. They're at 0 K, with one defect in a small periodic cell. Each activation energy counts from the lowest state in its own cell, so a boundary that binds the mover can have a higher one than the crystal and still carry more. H, B, C, N and O were made to travel only as interstitials. This sort missed its lab check, of activation energies in metals. Differences between guests in one metal were off by 0.41 eV, or 148% of their measured size. Differences between metals' self-diffusion were off by 0.50 eV, or 54% of their measured size. Most guests' measurements are of the triple product, which includes segregation, and were compared with the route's top over the guest in the perfect crystal. The median of three of our higher-energy boundaries stood for a polycrystal. Each was taken in its easiest direction, though a real polycrystal needs the harder ones too."}, {"for": ["Mn", "Co"], "about": "r²SCAN forms and saddles in the DFT code, from a learned potential's search, with the other methods as single points on those structures, scaled to their own lattices. They're at 0 K, with one defect in a small periodic cell. Each activation energy counts from the lowest state in its own cell, so a boundary that binds the mover can have a higher one than the crystal and still carry more. H, B, C, N and O were made to travel only as interstitials. This sort missed its lab check, of activation energies in metals. Differences between guests in one metal were off by 0.41 eV, or 148% of their measured size. Differences between metals' self-diffusion were off by 0.50 eV, or 54% of their measured size. Most guests' measurements are of the triple product, which includes segregation, and were compared with the route's top over the guest in the perfect crystal. The median of three of our higher-energy boundaries stood for a polycrystal. Each was taken in its easiest direction, though a real polycrystal needs the harder ones too."}], "members": [{"member": "H", "r²SCAN": 0.17, "PBEsol": -0.02, "RPBE": 0.09}, {"member": "B", "note": "For B as an interstitial, at the boundary: in this narrow cell it can travel through its periodic image, by a closed row of displaced atoms or by leaving a part of itself behind, which is no lone defect's route. Such forms, and the hops whose proposed paths do so, were set aside. ", "r²SCAN": -0.59, "PBEsol": -0.65, "RPBE": -0.61}, {"member": "C", "r²SCAN": -0.32, "PBEsol": -0.49, "RPBE": -0.37}, {"member": "N", "r²SCAN": -0.48, "PBEsol": -0.35, "RPBE": -0.43}, {"member": "O", "r²SCAN": -1.17, "PBEsol": -1.03, "RPBE": -1.07}, {"member": "F", "note": "For F as an interstitial, at the boundary: in this narrow cell it can travel through its periodic image, by a closed row of displaced atoms or by leaving a part of itself behind, which is no lone defect's route. Such forms, and the hops whose proposed paths do so, were set aside, though one such form lies 0.23 eV lower in r²SCAN, at the relaxations' settings. ", "r²SCAN": -0.72, "PBEsol": -0.96, "RPBE": -0.84}, {"member": "Mg", "r²SCAN": -1.36, "PBEsol": -1.6, "RPBE": -1.28}, {"member": "Al", "r²SCAN": -1.75, "PBEsol": -1.98, "RPBE": -1.69}, {"member": "Si", "r²SCAN": -1.06, "PBEsol": -1.31, "RPBE": -1.02}, {"member": "P", "r²SCAN": -0.11, "PBEsol": -0.48, "RPBE": -0.26}, {"member": "S", "r²SCAN": -0.51, "PBEsol": -0.53, "RPBE": -0.58}, {"member": "Cl", "r²SCAN": -0.7, "PBEsol": -1.11, "RPBE": -0.73}, {"member": "Ti", "r²SCAN": -1.67, "PBEsol": -1.95, "RPBE": -1.63}, {"member": "Mn", "r²SCAN": -1.76, "PBEsol": -1.97, "RPBE": -1.75}, {"member": "Co", "r²SCAN": -1.62, "PBEsol": -1.78, "RPBE": -1.57}, {"member": "Cu", "r²SCAN": -1.61, "PBEsol": -1.84, "RPBE": -1.61}, {"member": "Zn", "r²SCAN": -1.67, "PBEsol": -1.91, "RPBE": -1.6}, {"member": "Mo", "r²SCAN": -1.75, "PBEsol": -1.86, "RPBE": -1.66}, {"member": "Ru", "note": "For Ru in place of Ir, with one Ir vacancy, in the perfect crystal: the final single point at its highest point in any direction is magnetic, which lowers it by 0.11 eV in r²SCAN, and it wasn't relaxed in that state.", "r²SCAN": -1.68, "PBEsol": -1.92, "RPBE": -1.71}, {"member": "Sn", "r²SCAN": -1.39, "PBEsol": -1.58, "RPBE": -1.31}, {"member": "Ta", "r²SCAN": -1.61, "PBEsol": -1.87, "RPBE": -1.58}, {"member": "W", "r²SCAN": -1.81, "PBEsol": -1.92, "RPBE": -1.71}, {"member": "Ir's own atoms", "r²SCAN": -2.06, "PBEsol": -2.31, "RPBE": -2.0}, {"member": "Th", "r²SCAN": 1.48, "PBEsol": 1.27, "RPBE": 1.23}], "agreement": {"margin": 0.05, "PBEsol against r²SCAN": {"on_each_member's_sign": {"agree": 23, "disagree": 0, "too_close_to_tell": 1}, "on_each_pair's_order": {"agree": 239, "disagree": 7, "too_close_to_tell": 30}, "mean_difference": -0.183, "mean_absolute_difference_as_percent_of_the_mean_size": 17.0, "mean_absolute_difference_in_changes_between_members_as_percent_of_their_mean_size": 15.4}, "RPBE against r²SCAN": {"on_each_member's_sign": {"agree": 24, "disagree": 0}, "on_each_pair's_order": {"agree": 247, "disagree": 0, "too_close_to_tell": 29}, "mean_difference": 0.0025, "mean_absolute_difference_as_percent_of_the_mean_size": 5.7, "mean_absolute_difference_in_changes_between_members_as_percent_of_their_mean_size": 10.8}}}, {"quantity": "activation energy of that mover's dilute flux in the easiest direction less the perfect crystal's, in eV (with the segregation energy counted)", "methods_and_checks": [{"for": ["H", "B", "C", "N", "O", "F", "Mg", "Al", "Si", "P", "S", "Cl", "Ti", "Cu", "Zn", "Mo", "Ru", "Sn", "Ta", "W", "Th"], "about": "r²SCAN forms and saddles in the DFT code, from a learned potential's search, with the other methods as single points on those structures, scaled to their own lattices. They're at 0 K, with one defect in a small periodic cell. Each activation energy counts from the lowest state in its own cell, so a boundary that binds the mover can have a higher one than the crystal and still carry more. H, B, C, N and O were made to travel only as interstitials. This sort missed its lab check, of activation energies in metals. Differences between guests in one metal were off by 0.41 eV, or 148% of their measured size. Differences between metals' self-diffusion were off by 0.50 eV, or 54% of their measured size. Most guests' measurements are of the triple product, which includes segregation, and were compared with the route's top over the guest in the perfect crystal. The median of three of our higher-energy boundaries stood for a polycrystal. Each was taken in its easiest direction, though a real polycrystal needs the harder ones too."}, {"for": ["Mn", "Co"], "about": "r²SCAN forms and saddles in the DFT code, from a learned potential's search, with the other methods as single points on those structures, scaled to their own lattices. They're at 0 K, with one defect in a small periodic cell. Each activation energy counts from the lowest state in its own cell, so a boundary that binds the mover can have a higher one than the crystal and still carry more. H, B, C, N and O were made to travel only as interstitials. This sort missed its lab check, of activation energies in metals. Differences between guests in one metal were off by 0.41 eV, or 148% of their measured size. Differences between metals' self-diffusion were off by 0.50 eV, or 54% of their measured size. Most guests' measurements are of the triple product, which includes segregation, and were compared with the route's top over the guest in the perfect crystal. The median of three of our higher-energy boundaries stood for a polycrystal. Each was taken in its easiest direction, though a real polycrystal needs the harder ones too."}], "members": [{"member": "H", "r²SCAN": -0.56, "PBEsol": -0.65, "RPBE": -0.54}, {"member": "B", "note": "For B as an interstitial, at the boundary: in this narrow cell it can travel through its periodic image, by a closed row of displaced atoms or by leaving a part of itself behind, which is no lone defect's route. Such forms, and the hops whose proposed paths do so, were set aside. ", "r²SCAN": -1.96, "PBEsol": -2.14, "RPBE": -1.86}, {"member": "C", "r²SCAN": -1.53, "PBEsol": -1.54, "RPBE": -1.4}, {"member": "N", "r²SCAN": -2.05, "PBEsol": -2.04, "RPBE": -1.91}, {"member": "O", "r²SCAN": -2.56, "PBEsol": -2.55, "RPBE": -2.39}, {"member": "F", "note": "For F as an interstitial, at the boundary: in this narrow cell it can travel through its periodic image, by a closed row of displaced atoms or by leaving a part of itself behind, which is no lone defect's route. Such forms, and the hops whose proposed paths do so, were set aside, though one such form lies 0.23 eV lower in r²SCAN, at the relaxations' settings. ", "r²SCAN": -2.31, "PBEsol": -2.45, "RPBE": -2.3}, {"member": "Mg", "r²SCAN": -1.86, "PBEsol": -2.15, "RPBE": -1.8}, {"member": "Al", "r²SCAN": -1.94, "PBEsol": -2.23, "RPBE": -1.9}, {"member": "Si", "r²SCAN": -1.82, "PBEsol": -2.07, "RPBE": -1.75}, {"member": "P", "r²SCAN": -1.73, "PBEsol": -1.98, "RPBE": -1.7}, {"member": "S", "r²SCAN": -2.26, "PBEsol": -2.15, "RPBE": -2.12}, {"member": "Cl", "r²SCAN": -2.86, "PBEsol": -3.04, "RPBE": -2.78}, {"member": "Ti", "r²SCAN": -1.86, "PBEsol": -2.13, "RPBE": -1.8}, {"member": "Mn", "r²SCAN": -1.94, "PBEsol": -2.08, "RPBE": -1.83}, {"member": "Co", "r²SCAN": -1.77, "PBEsol": -2.0, "RPBE": -1.74}, {"member": "Cu", "r²SCAN": -1.87, "PBEsol": -2.13, "RPBE": -1.86}, {"member": "Zn", "r²SCAN": -1.99, "PBEsol": -2.26, "RPBE": -1.97}, {"member": "Mo", "r²SCAN": -1.94, "PBEsol": -2.05, "RPBE": -1.83}, {"member": "Ru", "note": "For Ru in place of Ir, with one Ir vacancy, in the perfect crystal: the final single point at its highest point in any direction is magnetic, which lowers it by 0.11 eV in r²SCAN, and it wasn't relaxed in that state.", "r²SCAN": -1.73, "PBEsol": -1.97, "RPBE": -1.75}, {"member": "Sn", "r²SCAN": -2.25, "PBEsol": -2.51, "RPBE": -2.17}, {"member": "Ta", "r²SCAN": -1.85, "PBEsol": -2.11, "RPBE": -1.81}, {"member": "W", "r²SCAN": -2.01, "PBEsol": -2.12, "RPBE": -1.9}, {"member": "Th", "r²SCAN": -2.16, "PBEsol": -2.18, "RPBE": -2.02}], "agreement": {"margin": 0.05, "PBEsol against r²SCAN": {"on_each_member's_sign": {"agree": 23, "disagree": 0}, "on_each_pair's_order": {"agree": 174, "disagree": 17, "too_close_to_tell": 62}, "mean_difference": -0.162, "mean_absolute_difference_as_percent_of_the_mean_size": 8.9, "mean_absolute_difference_in_changes_between_members_as_percent_of_their_mean_size": 31.5}, "RPBE against r²SCAN": {"on_each_member's_sign": {"agree": 23, "disagree": 0}, "on_each_pair's_order": {"agree": 202, "disagree": 1, "too_close_to_tell": 50}, "mean_difference": 0.073, "mean_absolute_difference_as_percent_of_the_mean_size": 3.8, "mean_absolute_difference_in_changes_between_members_as_percent_of_their_mean_size": 14.6}}}]}